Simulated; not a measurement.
{"property": "energy of slip along a plane", "host": "Cu3Au", "host_structure": "L1₂", "slip": "slip by 1/2[1 -1 0] on (1 1 1)", "series": ["The slip by 1/2[1 -1 0] on (1 1 1) in L1₂ crystals", "Slip in L1₂ Cu3Au"], "definition": "It's the generalised stacking-fault energy: the excess over the perfect crystal, for each unit of area, as the crystal above a plane slips on that below. Its highest value is the unstable fault energy, and isn't a dislocation's Peierls barrier. On the straight path the atoms and the cell relax only along the normal. On the free path they also relax sideways, at right angles to the vector. No atom relaxes along the vector, and the plane keeps its smallest cell, so a lower route may exist. Where the plane has unlike gaps between its layers of atoms, the curve is for one of them, which the structure shows.", "method": "r²SCAN, with plane waves and PAW, in a leaning periodic cell of 40 atoms with no vacuum, and one slip plane in its 22 Å. The learned potential PET-MAD mapped 99 shifts, up to 0.9 Å to either side of the straight path. Its lowest route gave the free path's starts. The plane waves faded out smoothly about a cutoff of 450 eV, with Gaussian smearing of 0.2 eV, and energies are taken to zero width. It was relaxed on 11×11×3 k-points, and its energy is on 15×15×4. The DFT code's search for lower electronic states ran on each final structure, on the coarser mesh, and included magnetic ones. PBEsol, RPBE and LDA repeated the highest points and the end as single points on r²SCAN's structures, at 360, 360 and 360 eV. The structures were scaled by 0.994 for PBEsol, 1.024 for RPBE and 0.983 for LDA, which brings the pure host to that functional's own volume. There is no spin–orbit coupling, and no vibration or temperature. Neighbours are listed out to 3.22 Å, or to 1.22 times the nearest one's distance if that is more.", "known_errors": "The energy of slip hasn't been checked against measurements. Cells half as long again moved six curves' tops by 0.3% on average. A search on a wider grid, with about four times the points, found no lower unbroken path for any of 20 curves drawn at random.", "geometry_r2SCAN": {"vector_in_the_printed_cells_ang": [-1.32, 2.286, 0.0], "its_length_ang": 2.64, "gap_between_the_atomic_planes_ang": 2.156}, "straight_path": {"highest_energy_mJ_per_m2": {"r2SCAN": 518, "PBEsol": 551, "RPBE": 428, "LDA": 581}, "agreement": "The methods agree on the sign. They span 153, or 29% of their mean size.", "its_share_of_the_vector": 0.53, "steepest_slope_r2SCAN_GPa": 6.09, "curve_r2SCAN": {"share_of_the_vector": [0.1, 0.2, 0.3, 0.4, 0.5, 0.53, 0.6, 0.7, 0.8, 0.9, 1.0], "energy_mJ_per_m2": [62.2, 207, 359, 468, 516, 518, 501, 426, 306, 181, 125], "restoring_stress_GPa": [4.39, 6.09, 5.15, 3.02, 0.6, -0.12, -1.76, -3.86, -5.03, -3.92, 0.0], "expansion_along_the_normal_ang": [0.02, 0.08, 0.14, 0.18, 0.2, 0.2, 0.2, 0.16, 0.11, 0.06, 0.04], "shortest_distance_across_the_plane_ang": ["Cu–Cu 2.52", "Cu–Cu 2.46", "Cu–Cu 2.44", "Cu–Cu 2.44", "Cu–Cu 2.43", "Cu–Cu 2.43", "Cu–Cu 2.43", "Cu–Cu 2.43", "Cu–Cu 2.44", "Cu–Cu 2.49", "Cu–Cu 2.56"]}, "at_the_highest_point_r2SCAN": {"on_the_coarser_mesh_mJ_per_m2": 521, "nearest_inequivalent_atoms": [{"element": "Cu", "height_ang": -1.2, "neighbours_ang": "1 Cu at 2.432, 2 Au at 2.640, 4 Cu at 2.641, 2 Cu at 2.648, 1 Au at 2.667, 1 Cu at 3.038, 1 Cu at 3.172", "bader_charge_e": 0.15}, {"element": "Cu", "height_ang": -1.2, "neighbours_ang": "1 Cu at 2.432, 2 Au at 2.640, 4 Cu at 2.641, 1 Cu at 2.654, 1 Cu at 2.665, 1 Au at 2.674, 1 Cu at 3.025, 1 Au at 3.098", "bader_charge_e": 0.16}, {"element": "Au", "height_ang": -1.2, "neighbours_ang": "1 Cu at 2.520, 6 Cu at 2.641, 2 Cu at 2.651, 1 Cu at 2.661, 1 Au at 3.033, 1 Cu at 3.098", "bader_charge_e": -0.53}, {"element": "Cu", "height_ang": 1.1, "neighbours_ang": "1 Cu at 2.432, 2 Au at 2.640, 4 Cu at 2.641, 1 Cu at 2.654, 1 Cu at 2.665, 1 Au at 2.674, 1 Cu at 3.025, 1 Au at 3.098", "bader_charge_e": 0.16}, {"element": "Cu", "height_ang": 1.11, "neighbours_ang": "1 Cu at 2.432, 2 Au at 2.640, 4 Cu at 2.641, 2 Cu at 2.648, 1 Au at 2.667, 1 Cu at 3.038, 1 Cu at 3.172", "bader_charge_e": 0.15}, {"element": "Au", "height_ang": 1.11, "neighbours_ang": "1 Cu at 2.520, 6 Cu at 2.641, 2 Cu at 2.651, 1 Cu at 2.661, 1 Au at 3.033, 1 Cu at 3.098", "bader_charge_e": -0.53}], "cell_ang": [[5.281, 0.0, 0.0], [2.64, 4.573, 0.0], [-0.7, -1.837, 21.762]], "atoms_ang": ["Cu 3.960 3.811 1.051", "Cu 5.281 1.524 1.050", "Cu 6.601 3.811 1.051", "Au 2.640 1.524 1.051", "Cu 3.960 0.762 3.208", "Cu 2.640 3.049 3.207", "Cu 1.320 0.762 3.208", "Au 5.281 3.049 3.206", "Cu 6.601 2.287 5.362", "Cu 2.640 0.000 5.361", "Cu 3.960 2.287 5.363", "Au 5.281 0.000 5.365", "Cu 3.960 3.811 7.531", "Cu 5.281 1.524 7.518", "Cu 6.601 3.811 7.529", "Au 2.640 1.524 7.507", "Cu 3.960 0.762 9.608", "Cu 2.640 3.049 9.695", "Cu 1.320 0.762 9.704", "Au 5.281 3.049 9.698", "Cu 5.901 3.498 12.099", "Cu 1.941 1.212 12.012", "Cu 3.261 3.498 12.004", "Au 4.581 1.212 12.009", "Cu 0.620 0.450 14.176", "Cu 4.581 2.736 14.189", "Cu 3.261 0.450 14.178", "Au 1.941 2.736 14.200", "Cu 3.261 1.974 16.345", "Cu 4.581 -0.312 16.346", "Cu 5.901 1.974 16.344", "Au 1.941 -0.312 16.342", "Cu 3.261 -1.075 18.499", "Cu 1.941 1.212 18.500", "Cu 0.620 -1.075 18.499", "Au 4.581 1.212 18.501", "Cu 0.620 0.450 20.656", "Cu 4.581 2.736 20.657", "Cu 3.261 0.450 20.656", "Au 1.941 2.736 20.656"]}}, "free_path": {"highest_energy_mJ_per_m2": {"r2SCAN": 290, "PBEsol": 295, "RPBE": 229, "LDA": 318}, "agreement": "The methods agree on the sign. They span 89, or 31% of their mean size.", "its_share_of_the_vector": 0.72, "curve_r2SCAN": {"share_of_the_vector": [0.1, 0.2, 0.3, 0.4, 0.5, 0.6, 0.7, 0.72, 0.8, 0.9, 1.0], "energy_mJ_per_m2": [56.6, 152, 195, 175, 165, 228, 288, 290, 262, 167, 107], "restoring_stress_GPa": [3.64, 2.97, 0.23, -1.23, 1.03, 3.06, 0.82, 0.1, -2.72, -3.86, 0.0], "expansion_along_the_normal_ang": [0.02, 0.05, 0.07, 0.05, 0.04, 0.07, 0.09, 0.1, 0.09, 0.06, 0.03], "move_to_the_side_ang": [-0.07, -0.24, -0.45, -0.64, -0.73, -0.65, -0.46, -0.42, -0.26, -0.08, 0.0], "shortest_distance_across_the_plane_ang": ["Cu–Cu 2.54", "Cu–Cu 2.53", "Cu–Cu 2.56", "Cu–Cu 2.55", "Cu–Cu 2.59", "Cu–Cu 2.53", "Cu–Cu 2.52", "Cu–Cu 2.52", "Cu–Cu 2.50", "Cu–Cu 2.50", "Cu–Cu 2.56"]}, "at_the_highest_point_r2SCAN": {"on_the_coarser_mesh_mJ_per_m2": 293, "nearest_inequivalent_atoms": [{"element": "Au", "height_ang": -3.23, "neighbours_ang": "5 Cu at 2.640, 2 Cu at 2.643, 3 Cu at 2.649, 1 Cu at 2.673, 1 Cu at 2.679", "bader_charge_e": -0.57}, {"element": "Au", "height_ang": -1.15, "neighbours_ang": "1 Cu at 2.589, 4 Cu at 2.615, 1 Cu at 2.631, 2 Cu at 2.643, 1 Cu at 2.654, 1 Cu at 2.668, 1 Au at 2.747, 1 Cu at 3.164", "bader_charge_e": -0.52}, {"element": "Cu", "height_ang": -1.08, "neighbours_ang": "2 Cu at 2.608, 2 Au at 2.615, 1 Au at 2.641, 2 Cu at 2.641, 2 Cu at 2.647, 1 Au at 2.668, 1 Cu at 2.673, 1 Cu at 3.121", "bader_charge_e": 0.2}, {"element": "Cu", "height_ang": -1.04, "neighbours_ang": "1 Cu at 2.521, 1 Cu at 2.558, 1 Cu at 2.593, 1 Au at 2.631, 2 Cu at 2.641, 1 Au at 2.654, 1 Cu at 2.666, 1 Au at 2.679, 2 Cu at 2.687, 1 Cu at 3.120", "bader_charge_e": 0.14}, {"element": "Cu", "height_ang": 1.11, "neighbours_ang": "1 Cu at 2.521, 1 Cu at 2.558, 1 Cu at 2.593, 1 Au at 2.630, 2 Cu at 2.641, 1 Au at 2.655, 1 Cu at 2.666, 1 Au at 2.678, 2 Cu at 2.687, 1 Cu at 3.121", "bader_charge_e": 0.14}, {"element": "Cu", "height_ang": 1.15, "neighbours_ang": "2 Cu at 2.608, 2 Au at 2.615, 1 Au at 2.641, 2 Cu at 2.641, 2 Cu at 2.648, 1 Au at 2.669, 1 Cu at 2.673, 1 Cu at 3.120", "bader_charge_e": 0.19}], "cell_ang": [[5.281, 0.0, 0.0], [2.64, 4.573, 0.0], [-0.584, -1.191, 21.654]], "atoms_ang": ["Cu 3.960 3.811 1.037", "Cu 5.280 1.524 1.036", "Cu 6.599 3.810 1.037", "Au 2.640 1.524 1.033", "Cu 3.961 0.763 3.190", "Cu 2.641 3.049 3.190", "Cu 1.325 0.765 3.192", "Au 5.280 3.049 3.194", "Cu 6.605 2.289 5.353", "Cu 2.644 0.002 5.351", "Cu 3.960 2.286 5.353", "Au 5.285 0.003 5.340", "Cu 3.961 3.811 7.499", "Cu 5.282 1.525 7.495", "Cu 6.627 3.826 7.501", "Au 2.639 1.524 7.520", "Cu 3.975 0.770 9.670", "Cu 2.670 3.066 9.710", "Cu 1.302 0.752 9.702", "Au 5.322 3.073 9.605", "Cu 3.359 -0.439 11.898", "Cu 2.024 1.839 11.859", "Cu 0.751 -0.420 11.867", "Au 4.652 1.832 11.963", "Cu 0.733 1.094 14.069", "Cu 4.692 3.380 14.073", "Cu 3.347 1.079 14.068", "Au 2.054 3.381 14.048", "Cu 3.368 2.615 16.215", "Cu 4.689 0.329 16.217", "Cu 6.013 2.618 16.215", "Au 2.048 0.329 16.229", "Cu 3.372 -0.431 18.378", "Cu 2.053 1.856 18.378", "Cu 0.728 -0.433 18.376", "Au 4.693 1.856 18.374", "Cu 0.733 1.094 20.531", "Cu 4.694 3.381 20.532", "Cu 3.375 1.095 20.531", "Au 2.053 3.381 20.535"]}}, "energy_at_the_straight_path's_end_mJ_per_m2": {"r2SCAN": 125, "PBEsol": 126, "RPBE": 92.2, "LDA": 143}, "perfect_crystal_r2SCAN": {"space_group": "Pm-3m (221)", "unstrained_cell_to_which_the_indices_refer": {"a_ang": 3.734, "b_ang": 3.734, "c_ang": 3.734, "alpha": 90.0, "beta": 90.0, "gamma": 90.0}, "bulk_modulus_at_fixed_shape_and_sites_GPa": 161, "atoms": [{"element": "Cu", "neighbours_ang": "4 Au at 2.640, 8 Cu at 2.640", "bader_charge_e": 0.19}, {"element": "Au", "neighbours_ang": "12 Cu at 2.640", "bader_charge_e": -0.57}]}, "run_times": ["r²SCAN relaxation of the perfect crystal, in the DFT code (4 atoms): 24 s on 8 vCPUs (AMD EPYC).", "a search of paths of slip on the learned potential PET-MAD (24 atoms): 31 s on 16 vCPUs (AMD EPYC).", "r²SCAN single points of the perfect crystal, in the DFT code (40 atoms): 1,049 s on 8 vCPUs (AMD EPYC 9755).", "r²SCAN relaxations and single points along a slip, in the DFT code, 23 runs (40 atoms): 1,344 to 3,455 s each on 16 vCPUs (AMD EPYC 9755, Intel Xeon 6975P-C, Intel Xeon Platinum 8375C, Intel Xeon Platinum 8488C).", "PBEsol search for the perfect crystal's volume, in the DFT code (4 atoms): 5 s on 8 vCPUs (AMD EPYC).", "PBEsol single points on r²SCAN's structures, in the DFT code (40 atoms): 58 s on one H100.", "RPBE search for the perfect crystal's volume, in the DFT code (4 atoms): 9 s on 8 vCPUs (AMD EPYC).", "RPBE single points on r²SCAN's structures, in the DFT code (40 atoms): 2,199 s on 16 vCPUs (AMD EPYC 9755).", "LDA search for the perfect crystal's volume, in the DFT code (4 atoms): 6 s on 8 vCPUs (AMD EPYC).", "LDA single points on r²SCAN's structures, in the DFT code (40 atoms): 58 s on one H100."]}